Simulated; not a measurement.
{"formula": "LaCuIn2", "space_group": "I4/mmm", "property": "plasma frequency and Fermi velocity", "method": {"name": "r²SCAN", "program": "The DFT code and BoltzTraP2 26.3.1", "known_error": "In our tests on 28 metals, its plasma frequencies missed the measured ones by 13% in the median and were mostly too high, most of all in the magnets Fe and FeSn, at 1.7 and 2.6 times the measured."}, "notes": ["BoltzTraP2 interpolated the bands from 712 irreducible k-points. The sums over the Fermi surface are at 300 K, without spin–orbit coupling. The plasma frequency is Drude's, unscreened. All electrons are taken to have one mean free path λ, which isn't calculated. Correlations that make electrons heavier are left out."], "values": {"plasma_frequency_eV": 4.44, "rms_fermi_velocity_1e5_m_per_s": 6.33, "resistivity_times_mean_free_path_1e-16_ohm_m2": 17.4, "lowest_plasma_frequency_eV": 3.49, "highest_plasma_frequency_eV": 4.85, "resistivity_times_mean_free_path_along_best_axis_1e-16_ohm_m2": 14.9, "resistivity_times_mean_free_path_along_worst_axis_1e-16_ohm_m2": 25.7}, "structure": {"cell": {"a": 4.782, "c": 16.632}, "sites": [["La", "4e", 0, 0, 0.1416], ["Cu", "4d", 0, 0.5, 0.25], ["In", "4c", 0, 0.5, 0], ["In", "4e", 0, 0, 0.3468]], "relaxed_in": "r²SCAN", "starting_structure": "a guess, made by putting other elements into a known structure and scaling its cell"}, "ground_state": {"method": "r²SCAN", "program": "dft", "energy_above_hull_meV_per_atom": 68, "magnetic_order": "none"}, "notes_on_the_results": {"notes": ["The plasma frequency is 4.85 eV in the ab plane and 3.49 along c, with a root mean square of 4.44. On their own k-mesh, these sums have 0.45 states per eV and atom at the Fermi level.", "The resistivity times λ is 14.9 × 10⁻¹⁶ Ω m² in the ab plane and 25.7 along c, with a harmonic mean of 17.4."]}, "run_times": {"this_property": ["r²SCAN single point with band energies, 2 runs (8 atoms, 243 k-points): 14 s (bands at 46 k-points) and 17 s (bands at 108 k-points) on 4 vCPUs.", "r²SCAN single point with band energies, 5 runs (8 atoms, 243 k-points): from 12 s (bands at 264 k-points) to 22 s (bands at 712 k-points) on 16 vCPUs (AMD EPYC), summing to 74 s.", "BoltzTraP2, band interpolation and Boltzmann transport, 4 runs (8 atoms, 5 bands): from 4 s (46 irreducible k-points) to 7 s (712 irreducible k-points) on 4 vCPUs (Intel Xeon), summing to 22 s.", "Together these used 23 vCPU-minutes."]}}